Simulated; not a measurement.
{"material": "F-43m NbFeSb(110) on P4/nmm LaOF(100)", "family": "junctions of semiconductors and insulators", "design": {"substrate": "LaOF", "film": "NbFeSb", "fit": 1}, "method": "One abrupt interface between two stoichiometric slabs in vacuum, at 0 K, with the film strained to the substrate. Indices are on the axes of each space group's standard setting. Each crystal was relaxed beforehand in r²SCAN+rVV10 in VASP. The learned potential PET-MAD ranked its faces and endings, and with D3 chose the arrangement, and but for magnetic metals and some other magnets set the film's thinning and inner displacements and each slab's far face, which DFT holds as they are. r²SCAN+rVV10 in our DFT code (PAW, 480 eV, dipole correction) relaxed up to 6 Å on each side of the interface, and the same atoms of each slab alone, for up to three pairs of endings. The values are those of the pair with the highest work of separation less the cost of its two cuts, which is the potential's less what the bare slabs gain in DFT. Band edges are those of the unstrained bulk crystals in HSE06, plus any spin–orbit shift from r²SCAN in VASP, lined up by the atoms' potentials in each slab's middle, and followed to the interface along any field there.", "check_against_measurements": {"summary": "The valence offsets were compared with published measurements on 103 pairs, whatever face was measured, and the conduction offsets on 40, many of them derived from measured gaps. They were 0.91 and 0.93 eV off (root mean square). Half of the valence offsets were within 0.38 eV, but 19 missed by over 1 eV, and the worst by 3.9 eV. Sorted afterwards, those with a face that is said to be made neutral by a partly filled plane, or with a warning of a field, did no better than predicting no change, and those with a gap of over 6 eV were about 1.2 eV off. The work and the dipole are unchecked. About a fifth of the library was added after this comparison: most of its magnets, ordered alloys and semimetals, every crystal of over 24 atoms, and those with Pr, Nd or a noble gas.", "properties": {"valence offset": {"bar": "missed, with a mean error in a change of 0.92 eV, against a bar of 0.35 and 1.76 for predicting no change", "least_change_taken_as_resolved": "0.95 eV"}, "conduction offset": {"bar": "missed, with a mean error in a change of 0.70 eV, against a bar of 0.35 and 1.42 for predicting no change", "least_change_taken_as_resolved": "0.95 eV"}}}, "known_limit": "Our DFT code often warns that a k-mesh, which is shifted off Γ, lacks the crystal's symmetry. For 107 bulk crystals with that warning, the HSE06 gaps were within 0.1 eV of VASP's. Its effect on the slabs is untested.", "warnings": ["Nothing tests how far the two crystals would react in time, or whether this interface could be grown. Other faces, endings or oxygen contents can give very different values."], "caution": "Some of these results are doubtful; see the notes after them.", "substrate": {"formula": "LaOF", "space_group": "P4/nmm", "lattice_lengths_A": [4.059, 4.059, 5.797], "face": "(100)", "cells_in_the_ending": 1, "outer_planes_before_relaxing": "LaOF, LaOF at 2.0 Å", "on_the_relaxed_bare_face": "each element's outermost atom lies at a depth of 0.0 Å for O, 0.1 Å for F and 0.1 Å for La", "hse06_gap_eV": 6.39, "r2scan_rvv10_gap_without_spin_orbit_coupling_eV": 5.02, "spin_orbit_coupling_included": true, "bare_ionisation_energy_eV": 5.82, "bare_electron_affinity_eV": -0.57}, "film": {"formula": "NbFeSb", "space_group": "F-43m", "lattice_lengths_A": [5.91, 5.91, 5.91], "face": "(110)", "cells_in_the_ending": 1, "outer_planes_before_relaxing": "NbFeSb, NbFeSb at 2.1 Å", "on_the_relaxed_bare_face": "each element's outermost atom lies at a depth of 0.0 Å for Sb, 0.3 Å for Nb and 0.4 Å for Fe", "note": "The lattice lengths are the unstrained crystal's, and the bare levels the strained film's.", "hse06_gap_eV": 1.26, "r2scan_rvv10_gap_without_spin_orbit_coupling_eV": 0.75, "spin_orbit_coupling_included": true, "bare_ionisation_energy_eV": 4.71, "bare_electron_affinity_eV": 3.45}, "fit": "1 cell of NbFeSb(110) on 1 of LaOF(100), with [1-10] along [010], in 23.5 Å² and 60 atoms; the film is strained by −1.9% and −2.9% in the plane and +2.2% along its normal", "values": {"valence_offset_eV": 3.35, "conduction_offset_eV": -1.79, "work_of_separation_J_per_m2": 1.72, "shortest_distance_across_A": 2.0, "interface_dipole_eV": 2.23, "alignment": "straddling (type I), with the lower conduction edge in NbFeSb and the higher valence edge in NbFeSb"}, "standard_errors": {}, "definitions": {"valence_offset_eV": "The film's valence edge less the substrate's.", "conduction_offset_eV": "The film's conduction edge less the substrate's.", "work_of_separation_J_per_m2": "The energy to part the interface into two relaxed slabs, with the film still strained.", "shortest_distance_across_A": "The shortest distance between an atom of the substrate and one of the film.", "interface_dipole_eV": "How far joining raises the film's levels against the substrate's, from where a common vacuum level puts them."}, "search": ["the learned potential PET-MAD, with D3's dispersion, relaxed 32 placings, and has a work of separation of 1.81 J/m² for this one", "LaOF ends, before relaxing and in one cell of its face, in LaOF, LaOF at 2.0 Å", "NbFeSb ends, before relaxing and in one cell of its face, in NbFeSb, NbFeSb at 2.1 Å"], "other_endings": [], "bonding": "shortest distance across 2.00 Å (Nb–O, the film's atom first); contacts within 1.17 times their covalent radii and 0.7 Å of both atoms' shortest: Nb–O 4.3 per nm² at 2.00 Å, Fe–La 4.3 per nm² at 2.59 Å", "structure": {"cell_A": [[4.059, 0.0, 0.0], [0.0, 5.797, 0.0], [0.0, 0.0, 53.76]], "symbols": "La O F La O F La O F La O F La O F La O F La O F La O F La O F Nb Fe Sb Nb Fe Sb Nb Fe Sb Nb Fe Sb Nb Fe Sb Nb Fe Sb Nb Fe Sb Nb Fe Sb Nb Fe Sb Nb Fe Sb Nb Fe Sb", "substrate_atoms": 27, "positions_from_the_learned_potential_A": [[2.03, 1.3, 6.76], [0.0, 0.12, 6.67], [0.01, 2.89, 6.74], [4.06, 4.57, 8.6], [2.03, 0.05, 8.67], [2.03, 2.91, 8.69], [2.03, 1.25, 10.76], [4.06, 5.79, 10.72], [0.0, 2.9, 10.72], [0.0, 4.54, 12.76], [2.03, 0.0, 12.76], [2.03, 2.9, 12.76], [2.03, 1.25, 14.79], [0.0, 0.0, 14.79], [0.0, 2.9, 14.79], [0.0, 4.54, 16.82], [2.03, 0.0, 16.82], [2.03, 2.9, 16.82], [2.03, 1.26, 18.82], [0.0, 0.0, 18.89], [0.0, 2.91, 18.85], [0.0, 4.54, 20.88], [2.03, 0.01, 20.96], [2.03, 2.98, 20.74], [2.03, 1.32, 22.86], [0.0, 5.68, 23.29], [0.0, 2.55, 22.32], [4.06, 5.41, 46.8], [2.03, 0.99, 46.73], [4.06, 2.56, 47.09], [2.03, 2.47, 44.84], [0.0, 3.94, 44.77], [2.03, 5.38, 44.7], [0.0, 5.37, 42.61], [2.03, 1.01, 42.6], [0.0, 2.49, 42.66], [2.03, 2.46, 40.5], [0.0, 3.9, 40.5], [2.03, 5.38, 40.5], [0.0, 5.36, 38.36], [2.03, 1.0, 38.37], [0.0, 2.48, 38.37], [2.03, 2.46, 36.23], [0.0, 3.9, 36.23], [2.03, 5.38, 36.23], [0.0, 5.36, 34.09], [2.03, 1.0, 34.1], [0.0, 2.48, 34.1], [2.03, 2.46, 31.96], [0.0, 3.9, 31.96], [2.03, 5.38, 31.96], [0.0, 5.38, 29.81], [2.03, 1.01, 29.85], [0.0, 2.5, 29.83], [2.03, 2.51, 27.7], [0.0, 3.94, 27.77], [2.03, 5.41, 27.64], [0.0, 5.64, 25.27], [2.04, 1.11, 25.68], [0.0, 2.73, 25.55]], "relaxed_positions_A": [[2.03, 1.3, 6.76], [0.0, 0.12, 6.67], [0.01, 2.89, 6.74], [4.06, 4.57, 8.6], [2.03, 0.05, 8.67], [2.03, 2.91, 8.69], [2.03, 1.25, 10.76], [4.06, 5.79, 10.72], [0.0, 2.9, 10.72], [0.0, 4.54, 12.76], [2.03, 0.0, 12.76], [2.03, 2.9, 12.76], [2.03, 1.25, 14.79], [0.0, 0.0, 14.79], [0.0, 2.9, 14.79], [0.0, 4.54, 16.82], [2.03, 0.0, 16.82], [2.03, 2.9, 16.82], [2.03, 1.26, 18.85], [-0.0, -0.02, 18.87], [-0.0, 2.89, 18.81], [-0.0, 4.49, 20.89], [2.03, 0.0, 20.93], [2.03, 2.99, 20.69], [2.03, 1.25, 22.85], [-0.0, 5.58, 23.21], [-0.0, 2.44, 22.21], [4.06, 5.63, 46.61], [2.03, 1.21, 46.54], [4.05, 2.77, 46.9], [2.03, 2.69, 44.65], [-0.0, 4.15, 44.58], [2.03, 5.6, 44.52], [0.0, 5.58, 42.42], [2.03, 1.23, 42.41], [-0.0, 2.71, 42.48], [2.03, 2.68, 40.31], [-0.0, 4.11, 40.31], [2.03, 5.6, 40.31], [-0.0, 5.57, 38.18], [2.03, 1.21, 38.18], [-0.0, 2.7, 38.18], [2.03, 2.68, 36.04], [-0.0, 4.11, 36.04], [2.03, 5.6, 36.04], [-0.0, 5.57, 33.91], [2.03, 1.21, 33.91], [-0.0, 2.7, 33.91], [2.03, 2.68, 31.77], [-0.0, 4.11, 31.77], [2.03, 5.6, 31.78], [-0.0, 5.58, 29.63], [2.03, 1.21, 29.63], [-0.0, 2.7, 29.65], [2.03, 2.69, 27.53], [-0.0, 4.13, 27.54], [2.03, 5.58, 27.48], [0.0, 5.66, 25.21], [2.03, 1.26, 25.44], [-0.0, 2.8, 25.4]], "largest_force_eV_per_A": 0.064}, "notes_on_the_results": {"warnings": ["Alone, the slab of NbFeSb has states deep in its gap, as a face that isn't fully reconstructed does. Its bare levels, the dipole and the work may therefore be far from a real surface's, and so may the line-up where the crystals hardly bond.", "The joined cell has next to no gap in r²SCAN, so the offsets depend on how the states there are filled."]}, "run_times": ["structure search with the learned potential PET-MAD and D3 (60 atoms): 181 s on 16 vCPUs (Intel Xeon).", "r²SCAN+rVV10 potentials and edges of a bulk crystal in our DFT code, 2 runs (3 to 6 atoms): 3 to 4 s each on 16 vCPUs (AMD EPYC).", "HSE06 band edges of a bulk crystal in our DFT code, 2 runs (3 to 6 atoms): 8 to 11 s each on 16 vCPUs (AMD EPYC).", "r²SCAN+rVV10 relaxation of a slab in our DFT code, 3 runs (27 to 60 atoms): 46 to 399 s each on 16 vCPUs (AMD EPYC).", "r²SCAN+rVV10 single point of a slab in our DFT code, 3 runs (27 to 60 atoms): 37 to 94 s each on 16 vCPUs (AMD EPYC, Intel Xeon)."]}